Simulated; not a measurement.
{"material": "amorphous Mg₅₄Si₄₆ oxynitride with 39% N", "family": "silicate, aluminate and oxynitride glasses", "design": {"Al": 0, "Mg": 54, "Sr": 0, "La": 0, "Y": 0, "Sc": 0, "Ta": 0, "Ti": 0, "nitrogen": 39}, "nominal_atomic_percent": {"Mg": 24.3, "Si": 20.7, "O": 33.54, "N": 21.45}, "method": "One small cell of this glass, which a learned potential quenched from the melt. r²SCAN in the DFT code relaxed the atoms without spin, in a cell whose volume the potential had set, and HSE06 was run on the result. A gap lies between a cell's highest filled and lowest empty levels at Γ, so tail and defect states count. The formation energy is from the elements' crystals and O₂ and N₂ molecules, with no correction. The quench is many orders of magnitude faster than any real melt's, and the glass has no hydrogen or pores, so a deposited film may be denser or lighter. This composition may crystallise, unmix or lose nitrogen when it is really melted.", "check_against_measurements": "None of these values has been checked against measurements.", "atoms_in_the_cell": {"Mg": 20, "N": 18, "O": 27, "Si": 17}, "shows_crystalline_order": false, "formation_energy_ev_per_atom": -2.163, "r2scan_gap_ev": 3.529, "hse06_gap_ev": 4.411, "relaxation": {"converged": true, "steps": 5, "energy_change_ev": -0.082, "largest_force_left_ev_per_angstrom": 0.015}, "structure_from_the_learned_potential": {"cubic_cell_side_angstrom": 9.894, "positions_angstrom": {"Mg": [[3.212, 6.975, 4.513], [8.059, 2.676, 1.248], [7.948, 9.064, 6.31], [1.275, 4.134, 4.9], [8.361, 4.24, 4.345], [1.028, 3.725, 0.242], [4.167, 9.815, 8.79], [4.963, 5.155, 9.672], [1.41, 6.695, 0.76], [5.62, 2.634, 6.83], [7.895, 6.047, 1.56], [7.286, 7.177, 4.21], [2.592, 2.774, 7.823], [5.941, 4.191, 2.445], [1.762, 8.126, 7.352], [0.14, 1.339, 5.184], [3.557, 2.336, 4.006], [5.226, 9.337, 4.324], [5.178, 7.496, 6.882], [7.542, 0.782, 8.679]], "N": [[0.286, 8.801, 0.902], [4.071, 3.156, 2.221], [8.012, 7.374, 9.419], [1.994, 0.023, 8.981], [2.952, 8.079, 0.878], [9.219, 9.691, 8.123], [7.509, 2.535, 7.798], [0.541, 7.1, 8.613], [6.36, 0.429, 3.049], [0.494, 2.517, 8.268], [3.008, 4.961, 3.972], [9.438, 0.504, 3.074], [6.921, 4.222, 0.505], [8.494, 4.807, 7.989], [2.196, 0.954, 1.731], [5.753, 8.433, 0.998], [1.509, 0.588, 6.469], [4.559, 5.84, 1.66]], "O": [[5.519, 4.152, 8.1], [3.639, 8.802, 6.931], [6.205, 9.242, 8.357], [0.075, 2.666, 1.518], [6.309, 8.266, 5.518], [0.761, 7.871, 3.341], [9.443, 3.253, 5.806], [7.187, 5.417, 3.346], [5.386, 6.833, 8.726], [4.054, 1.431, 7.332], [2.684, 3.984, 6.346], [0.003, 5.481, 4.34], [1.381, 2.354, 3.881], [2.944, 2.892, 9.712], [4.294, 7.992, 3.291], [9.584, 5.427, 0.527], [1.633, 7.196, 5.645], [4.672, 0.931, 0.685], [4.402, 6.079, 5.882], [4.958, 3.42, 5.153], [7.761, 2.699, 3.251], [8.029, 0.843, 5.255], [2.044, 4.979, 1.393], [3.772, 0.609, 4.846], [8.198, 7.849, 2.553], [7.297, 0.932, 0.656], [8.899, 7.673, 5.359]], "Si": [[3.189, 0.399, 6.328], [0.804, 1.632, 2.506], [6.374, 7.928, 9.375], [9.525, 8.741, 2.494], [1.95, 9.422, 0.702], [6.054, 0.204, 1.426], [3.474, 2.041, 1.095], [3.356, 4.771, 2.311], [9.065, 3.235, 7.416], [7.045, 3.971, 8.711], [9.131, 6.038, 8.952], [9.458, 8.415, 9.238], [0.78, 0.795, 8.045], [0.322, 7.024, 4.716], [7.776, 1.091, 3.656], [4.348, 7.564, 1.704], [3.886, 4.638, 5.419]]}}, "structure_relaxed_by_dft": {"cubic_cell_side_angstrom": 9.894, "positions_angstrom": {"Mg": [[3.2, 6.969, 4.502], [8.046, 2.67, 1.256], [7.947, 9.051, 6.31], [1.274, 4.146, 4.909], [8.365, 4.245, 4.335], [1.017, 3.719, 0.263], [4.167, 9.786, 8.81], [4.985, 5.155, 9.689], [1.391, 6.705, 0.769], [5.612, 2.636, 6.839], [7.953, 6.026, 1.564], [7.264, 7.207, 4.17], [2.603, 2.765, 7.836], [5.936, 4.241, 2.416], [1.75, 8.126, 7.326], [0.146, 1.342, 5.179], [3.557, 2.328, 4.006], [5.206, 9.334, 4.33], [5.175, 7.488, 6.884], [7.55, 0.77, 8.691]], "N": [[0.298, 8.799, 0.886], [4.071, 3.164, 2.23], [8.035, 7.396, 9.411], [2.011, 0.045, 8.985], [2.959, 8.081, 0.88], [9.227, 9.699, 8.111], [7.504, 2.525, 7.812], [0.548, 7.105, 8.596], [6.344, 0.428, 3.068], [0.483, 2.532, 8.289], [2.998, 4.961, 3.974], [9.436, 0.485, 3.076], [6.923, 4.238, 0.504], [8.468, 4.813, 7.983], [2.205, 0.956, 1.738], [5.743, 8.436, 0.988], [1.51, 0.614, 6.479], [4.557, 5.838, 1.67]], "O": [[5.512, 4.141, 8.108], [3.636, 8.8, 6.953], [6.217, 9.23, 8.346], [0.06, 2.638, 1.509], [6.301, 8.275, 5.526], [0.761, 7.843, 3.306], [9.432, 3.255, 5.81], [7.185, 5.425, 3.351], [5.433, 6.818, 8.723], [4.068, 1.422, 7.359], [2.671, 3.991, 6.362], [9.893, 5.482, 4.329], [1.359, 2.36, 3.879], [2.943, 2.903, 9.724], [4.311, 7.981, 3.296], [9.592, 5.426, 0.496], [1.622, 7.2, 5.621], [4.684, 0.948, 0.68], [4.389, 6.077, 5.888], [4.937, 3.415, 5.171], [7.77, 2.683, 3.265], [8.037, 0.83, 5.252], [2.038, 4.979, 1.387], [3.77, 0.613, 4.875], [8.189, 7.847, 2.511], [7.316, 0.905, 0.671], [8.887, 7.688, 5.315]], "Si": [[3.191, 0.398, 6.356], [0.8, 1.618, 2.506], [6.395, 7.933, 9.375], [9.526, 8.732, 2.469], [1.959, 9.429, 0.706], [6.063, 0.198, 1.438], [3.482, 2.051, 1.102], [3.344, 4.774, 2.314], [9.056, 3.238, 7.421], [7.04, 3.966, 8.711], [9.131, 6.052, 8.93], [9.481, 8.421, 9.223], [0.785, 0.805, 8.058], [0.314, 7.027, 4.694], [7.778, 1.079, 3.659], [4.349, 7.562, 1.707], [3.872, 4.634, 5.425]]}}, "run_times": ["a learned potential's quench at 7 K/ps in LAMMPS, 4 melts to a run, 4 runs (400 to 402 atoms): 5,116 to 6,019 s each on 4 vCPUs (AMD EPYC).", "a learned potential's quench of 6 small cells in LAMMPS (82 atoms): 375 s on 4 vCPUs (AMD EPYC).", "r²SCAN relaxation, 6 runs (78 to 82 atoms): 18 to 30 s each on 16 vCPUs (AMD EPYC).", "r²SCAN single point, 6 runs (78 to 82 atoms): 5 to 9 s each on 16 vCPUs (AMD EPYC).", "HSE06 single point, 6 runs (78 to 82 atoms): 20 to 23 s each on 16 vCPUs (AMD EPYC)."]}